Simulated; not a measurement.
{"formula": "Mg2Ni3Rh", "space_group": "P6_3/mmc", "property": "magnetic ground state among collinear orders", "method": {"name": "r²SCAN", "program": "dft", "known_error": "On metals of V to Ni other than oxides and halides in our tests, it told rightly whether a magnet has a net moment or is an antiferromagnet in 82 of 96, made strong magnets' net moments 14% too large on average, and gave moments to 13 of 22 that have no magnetic order. Its competing phases and elements may have used any of our builds. Put on one zero, their energies agreed within 0.13 meV per atom in nine of ten, but about one magnetic run in fifty ended in another state."}, "notes": ["The moments are spins alone, and a site's is that within a sphere whose radius is about 0.4 of its atom's shortest bond.", "Moments that are too large can reverse the polarisation's sign, as they do in iron.", "In our tests r²SCAN made most magnetic metals' net moments too large, a few by over half. A weak moment can be several times too large, and even a large one may not be real."], "caution": "Some of these results are doubtful; see the notes after them.", "values": {"magnetic_order": "ferromagnetic", "kind_of_order_is_decided_in_this_method": true, "net_moment_μB_per_formula_unit": 1.51, "magnetisation_T": 0.22, "site_moments_μB": {"Ni": 0.47, "Rh": 0.31}, "spin_polarisation_at_fermi_level_percent": -39, "list_of_orders": [{"order": "parallel spins", "energy_meV_per_magnetic_atom": 0}, {"order": "spins opposed in 2/3 of the Ni–Ni pairs at 2.46 Å (0.3 μB on only 2/3 of the Ni and 0.1 μB on Rh)", "energy_meV_per_magnetic_atom": 15.1}, {"order": "no moments", "energy_meV_per_magnetic_atom": 16.1}]}, "structure": {"cell": {"a": 4.785, "c": 8.16}, "sites": [["Mg", "4f", "1/3", "2/3", 0.0647], ["Ni", "6h", 0.8285, 0.657, 0.25], ["Rh", "2a", 0, 0, 0]], "relaxed_in": "r²SCAN", "starting_structure": "a guess, made by putting other elements into another crystal's structure, and relaxing or resizing it with learned potentials"}, "ground_state": {"method": "r²SCAN", "program": "dft", "energy_above_hull_meV_per_atom": 0}, "notes_on_the_results": {"notes": ["By their coarse meshes of k-points, the list's energies can be several meV off.", "The polarisation is averaged over about 0.1 eV, and is negative since it favours the minority spin.", "Learned potentials relaxed some other structures of this formula and put them higher, and DFT didn't calculate them, so one may still be lower.", "DFT often gives a metal weak moments that the real one lacks, so this one's may not be real.", "This is the lowest state found from 11 collinear starts. The list's distances and energies, per Ni or Rh atom, are from rougher runs with fewer k-points, on the structure relaxed from parallel spins."]}}